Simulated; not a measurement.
{"step": "CH3CHCH* → CH2CHCH* + H*", "face": "Cu(111)", "method": "r²SCAN+rVV10 single points in two plane-wave PAW programs, our DFT code and VASP 6.6.1 (at 600 eV, mostly on its GW or hard potentials, with real-space projectors and from a rough start in RPBE), on a saddle and the minima on its two sides, as rev-vdW-DF2 made them from a learned potential's path. They share the slab of 64 atoms, the k-mesh and the smearing. Both values are without spin, so that they can be compared. rev-vdW-DF2 found no moment at the saddle, though r²SCAN may have a lower, magnetic state. The minima needn't be the lowest states of the reactants and products, and a star marks what is adsorbed. This tests the programs, and says nothing of the functional's own error.", "bonded": {"before": "C to 3 Cu", "top": "C to 3 Cu; C to 1 Cu; H to 2 Cu", "after": "C to 3 Cu; C to 1 Cu; C to 2 Cu; H to 3 Cu"}, "top_above_the_minimum_before_it_eV": {"our DFT code": 0.982, "VASP": 0.981, "difference": "0.001 eV, 0.1% of their mean size"}, "top_above_the_minimum_after_it_eV": {"our DFT code": 0.68, "VASP": 0.679, "difference": "0.001 eV, 0.1% of their mean size"}, "run_times": ["r²SCAN+rVV10 single point on a slab in our DFT code, with a search for lower electronic states, 3 runs (72 atoms): 225 to 407 s each on 16 vCPUs (AMD EPYC, Intel Xeon)."]}